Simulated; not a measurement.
{"title": "Electromigration barriers: the Ti interstitial in TiSi2", "crystal": {"formula": "TiSi2", "structure": "C49", "space group": "Cmcm (63)", "r²SCAN conventional cell's edges in Å, and its angles": [3.527, 13.514, 3.565, 90.0, 90.0, 90.0]}, "method": "Plane-wave PAW DFT in our DFT code, in a periodic cell of 108 sites, at the perfect crystal's lattice at 0 K, with no spin–orbit coupling or zero-point energy. The learned potential PET-MAD proposed the starting structures, and gives none of the values. Structures and vibrations are r²SCAN's, without spin, with 0.25 eV of Gaussian smearing and k-points about 0.25 Å⁻¹ apart. Energies are single points on an interpolated mesh that is three times as fine, extrapolated from 0.15 eV of smearing to none, each with a search for lower electronic and magnetic states at 0.36 Å⁻¹. PBEsol and RPBE take those structures, scaled to their own volumes of the crystal. The smooth cutoff's middle is 360 eV in r²SCAN and 360 eV in the others. Each energy is corrected to zero pressure, by r²SCAN's stress and bulk modulus. The vibrations of form 2, the saddle of hop 8, the saddle of hop 9, the saddle of hop 17, the saddle of hop 18 and the saddle of hop 19 were run separately, in 38 minutes on an H100, and aren't among its listed runs.", "lab_check": "This method missed its lab check. The main method differed from the measured values of 12 energies of vacancies' formation and migration by 12% on average; 5 elements' activation energies of self-diffusion by 3% on average; 5 elements' diffusion coefficients at high temperatures by a factor of 6.9 on average (all too low); 7 tracers' activation energies in compounds by 27% on average (5 too high); and 4 tracers' diffusion coefficients in compounds by a factor of 110 on average (all too low). Those are in Al, Co, Cu, Mo, MoSi2, Ni2Si, Ni3Al, NiAl, TiAl and W, and we found no firm value for Ru, Rh or Ir. Only the compounds' tracers were outside our limits. Compounds were taken as exactly stoichiometric, though a slight excess of one element can move their energies by more than these misses.", "our_tests": "In r²SCAN, in five or six crystals of high symmetry, cells of over twice the size moved 24 single defects' formation energies by 2% on average (0.13 eV at most), and 10 vacancies' barriers by 2% (0.08 eV). One of those cells' 9 searches for an interstitial missed its lowest form, by 0.2 eV. Denser k-points moved such energies by under 1% on average, and prefactors by up to threefold. A second search, on another potential, repeated 20 of 20 defects' barriers, and VASP's single points differed on 13 by under 1% on average (0.04 eV at most). A search can still miss a lower form or route. ", "about": "As this defect travels it carries 1 Ti atom with it. A migration barrier is the highest saddle of the lowest route found on which the defect advances without end, over the lowest form that has the same atoms, which needn't lie on that route. How much it carries depends on its number too, so the activation energy adds its formation energy, with atoms taken from or given to the bulk. That is an effective energy at 300 °C, with the chemical potentials that the bulk's single defects set at the exact composition. Rates are from classical harmonic transition-state theory, with the forms in equilibrium with each other, and are poor for barriers under about 0.15 eV. All methods use r²SCAN's vibrations of all the free atoms, in which any mode under 1.0 THz counts as that, but for a saddle's unstable one. Diffusion is that of a walk on the listed hops. A hop with no prefactor of its own takes that of r²SCAN's limiting one, and a form with no vibrations of its own takes the entropy of r²SCAN's lowest. The walk's count of parallel paths can be threefold off. The temperatures stand for a working chip, an accelerated test and the hottest step in making its wiring, at zero pressure. The current's force isn't calculated here. Lengths are in Å, volumes in Å³, charges in e and moments in μB. Bader charges are rough, and are left out where the program found their basins unstable. In r²SCAN the Ti interstitial rests at 0 K as Ti on Si's site and Si interstitial, which is 0.05 eV lower, and its barrier counts from there.", "search": {"about": "The potential tried the extra atom's hops, alone and in exchange with a neighbour. The defect could have at most two further misplaced atoms or empty sites, within about 5 Å. It sought no saddle over 7 eV. r²SCAN screened the likely hops by single points, and refined the lowest routes by climbing-image elastic bands.", "on the potential": {"forms": 27, "elastic bands": 1652}, "in r²SCAN": {"single points": 42, "relaxations": 23, "elastic bands": 31}}, "effective formation energy of its lowest form, eV": {"r²SCAN": 5.86, "PBEsol": 5.79, "RPBE": 5.3, "spread": "0.55 eV, or 10% of their mean size"}, "binding energy of form 1 against its parts far apart (Ti on Si's site and Si interstitial), in eV, positive if bound": {"r²SCAN": 0.76, "PBEsol": 0.76, "RPBE": 0.71}, "supercell": [[10.5808, 0.0, 0.0], [0.0, 0.0, 10.6955], [0.0, -13.514, 0.0]], "perfect crystal, in r²SCAN": {"Si": {"mean Bader charge": -0.62, "mean Bader volume": 16.35}, "Ti": {"mean Bader charge": 1.25, "mean Bader volume": 9.8}}, "forms, with energies over each method's lowest": [{"form": 1, "energy, eV": {"r²SCAN": 0.0, "PBEsol": 0.07, "RPBE": 0.14}, "in r²SCAN": {"parts": [{"part": "Ti on Si's site", "site's multiplicity and symmetry": "4, m2m", "neighbours": {"Si": "1 at 2.42, 3 at 2.59, 1 at 2.62, 1 at 2.65", "Ti": "2 at 2.63, 2 at 2.72"}}, {"part": "Si interstitial", "neighbours": {"Si": "1 at 2.22, 4 at 2.27", "Ti": "4 at 2.66"}}], "the parts' distances from each other, from an antisite's lattice site": [3.67], "other atoms far off any site, with that distance": [["Ti", 0.75], ["Si", 0.61]], "structure": {"elements, in order": "Si72Ti37", "positions": [[1.7635, -11.0945, 0.8921], [1.7635, -10.0468, 2.9181], [1.7635, -3.3827, 0.8331], [1.7635, -0.7786, 6.2775], [1.7634, -12.9863, 4.3413], [1.7635, -10.1383, 6.2292], [1.7634, -3.3806, 4.547], [1.7635, -0.8641, 9.7108], [1.7635, -12.7083, 8.0256], [1.7635, -10.0294, 9.5749], [1.7635, -3.3937, 8.0214], [3.5266, -7.5229, 2.6787], [3.522, -5.9562, 0.8914], [3.6002, -3.368, 2.6799], [3.7673, -10.033, 0.8967], [3.5418, -7.5379, 6.2365], [3.5319, -5.9473, 4.4616], [3.5488, -3.4055, 6.2616], [3.5648, -10.1434, 4.4876], [3.5283, -7.5364, 9.8028], [3.533, -5.9632, 8.0206], [3.5434, -3.4169, 9.7837], [3.5645, -10.1415, 7.986], [5.2679, -0.7832, 2.6815], [5.304, -12.7496, 0.8818], [5.3226, -10.1255, 2.7177], [5.3123, -3.4141, 0.875], [5.3311, -0.7719, 6.2662], [5.282, -12.7253, 4.4597], [5.306, -10.1348, 6.2375], [5.3091, -3.3998, 4.4783], [5.33, -0.7824, 9.7691], [5.2829, -12.6924, 8.0247], [5.3203, -10.1194, 9.7617], [5.3065, -3.4046, 8.0234], [7.0539, -7.5415, 2.6865], [7.0539, -5.9644, 0.8949], [7.0539, -3.3848, 2.6791], [7.0539, -10.1324, 0.894], [7.0539, -7.5475, 6.2386], [7.0539, -5.9643, 4.4587], [7.0539, -3.3855, 6.2484], [7.0539, -10.1357, 4.4769], [7.0539, -7.5386, 9.7938], [7.0539, -5.9644, 8.0184], [7.0539, -3.3906, 9.794], [7.0538, -10.1294, 7.9996], [8.8399, -0.7833, 2.6815], [8.8037, -12.7497, 0.8817], [8.7851, -10.1254, 2.7176], [8.7955, -3.4141, 0.875], [8.7767, -0.772, 6.2662], [8.8258, -12.7254, 4.4597], [8.8018, -10.1348, 6.2375], [8.7987, -3.3998, 4.4783], [8.7778, -0.7824, 9.7691], [8.8249, -12.6924, 8.0247], [8.7874, -10.1193, 9.7617], [8.8014, -3.4046, 8.0235], [0.0004, -7.5229, 2.6787], [0.0049, -5.9562, 0.8913], [-0.0736, -3.3679, 2.6799], [-0.2403, -10.0329, 0.8966], [-0.0149, -7.5378, 6.2365], [-0.005, -5.9473, 4.4616], [-0.0219, -3.4055, 6.2616], [-0.0379, -10.1434, 4.4875], [-0.0013, -7.5363, 9.8028], [-0.006, -5.9631, 8.0206], [-0.0163, -3.4169, 9.7837], [-0.0375, -10.1414, 7.9859], [1.7635, 0.2031, 1.0506], [1.7634, -5.3322, 2.6783], [1.7635, -8.2056, 0.8956], [1.7635, -5.3759, 6.2426], [1.7635, -8.1072, 4.4798], [1.7635, -5.3801, 9.805], [1.7635, -8.1195, 7.9891], [3.5036, -12.1041, 2.6369], [3.64, -1.4411, 0.7661], [3.5167, -12.1263, 6.2315], [3.6245, -1.4018, 4.5922], [3.4947, -12.096, 9.8443], [3.5526, -1.4155, 8.0141], [5.2873, -5.3656, 2.6784], [5.3166, -8.1075, 0.893], [5.2984, -5.383, 6.2441], [5.2925, -8.1482, 4.4612], [5.2963, -5.3876, 9.7989], [5.2948, -8.1497, 8.0159], [7.0539, -12.1082, 2.6793], [7.0539, -1.4064, 0.9008], [7.0539, -12.103, 6.2407], [7.0539, -1.3998, 4.4489], [7.0539, -12.0917, 9.7979], [7.0539, -1.4036, 8.0196], [8.8204, -5.3656, 2.6784], [8.7911, -8.1074, 0.893], [8.8093, -5.383, 6.2442], [8.8153, -8.1481, 4.4612], [8.8115, -5.3876, 9.7989], [8.813, -8.1496, 8.0159], [0.0234, -12.1041, 2.6368], [-0.113, -1.441, 0.7661], [0.0103, -12.1263, 6.2315], [-0.0976, -1.4017, 4.5922], [0.0322, -12.096, 9.8442], [-0.0256, -1.4155, 8.0141], [1.7635, -1.5362, 2.7348]]}}}, {"form": 2, "energy, eV": {"r²SCAN": 0.05, "PBEsol": 0.0, "RPBE": 0.0}, "in r²SCAN": {"parts": [{"part": "Ti interstitial", "neighbours": {"Si": "5 at 2.27", "Ti": "1 at 2.71, 4 at 2.80"}}], "its vibrations' entropy over form 1's, with thermal expansion, in k": 2.0, "its share of these defects at 300 °C": 0.57}}, {"form": 3, "energy, eV": {"r²SCAN": 0.45, "PBEsol": 0.41, "RPBE": 0.52}, "in r²SCAN": {"parts": [{"part": "Ti on Si's site", "site's multiplicity and symmetry": "4, m2m"}, {"part": "Si interstitial", "neighbours": {"Si": "1 at 2.17, 2 at 2.24, 1 at 2.29", "Ti": "1 at 2.31, 2 at 2.67, 2 at 2.69"}}], "the parts' distances from each other, from an antisite's lattice site": [1.99]}}, {"form": 4, "energy, eV": {"r²SCAN": 0.58, "PBEsol": 0.51, "RPBE": 0.64}, "in r²SCAN": {"parts": [{"part": "Ti on Si's site", "site's multiplicity and symmetry": "4, m2m"}, {"part": "Si interstitial", "neighbours": {"Si": "1 at 2.17, 2 at 2.25, 1 at 2.28", "Ti": "1 at 2.31, 2 at 2.67, 2 at 2.69"}}], "the parts' distances from each other, from an antisite's lattice site": [1.97]}}, {"form": 5, "energy, eV": {"r²SCAN": 0.78, "PBEsol": 0.79, "RPBE": 0.82}, "in r²SCAN": {"parts": [{"part": "Ti on Si's site", "site's multiplicity and symmetry": "4, m2m"}, {"part": "Si interstitial", "neighbours": {"Si": "3 at 2.24, 1 at 2.37", "Ti": "1 at 2.44, 2 at 2.67, 1 at 2.74"}}], "the parts' distances from each other, from an antisite's lattice site": [1.69], "other atoms far off any site, with that distance": [["Ti", 1.01]]}}, {"form": 6, "energy, eV": {"r²SCAN": 0.97, "PBEsol": 0.96, "RPBE": 0.99}, "in r²SCAN": {"parts": [{"part": "Ti on Si's site", "site's multiplicity and symmetry": "4, m2m"}, {"part": "Si interstitial", "neighbours": {"Si": "2 at 2.23, 1 at 2.25, 1 at 2.39", "Ti": "1 at 2.46, 2 at 2.65, 1 at 2.74"}}], "the parts' distances from each other, from an antisite's lattice site": [1.69], "other atoms far off any site, with that distance": [["Ti", 1.04]]}}, {"form": 7, "energy, eV": {"r²SCAN": 1.1, "PBEsol": 0.97, "RPBE": 0.98}, "in r²SCAN": {"parts": [{"part": "Ti interstitial", "neighbours": {"Si": "1 at 2.26, 1 at 2.35, 2 at 2.50, 1 at 2.57, 2 at 2.92", "Ti": "2 at 2.59"}}], "dumbbell": "Ti and Si share Si's site, 2.26 Å apart.", "other atoms far off any site, with that distance": [["Si", 1.53]]}}, {"form": 8, "energy, eV": {"r²SCAN": 1.95, "PBEsol": 1.67, "RPBE": 2.0}, "in r²SCAN": {"parts": [{"part": "Ti interstitial", "neighbours": {"Ti": "1 at 1.85", "Si": "1 at 2.32, 1 at 2.37, 1 at 2.40, 1 at 2.71"}}], "dumbbell": "Ti and Ti share Ti's site, 1.85 Å apart.", "other atoms far off any site, with that distance": [["Ti", 0.88]]}}, {"form": 9, "energy, eV": {"r²SCAN": 2.01, "PBEsol": 1.98, "RPBE": 1.85}, "in r²SCAN": {"parts": [{"part": "Ti on Si's site", "site's multiplicity and symmetry": "4, m2m"}, {"part": "Si interstitial", "neighbours": {"Si": "1 at 2.13, 2 at 2.25, 1 at 2.31", "Ti": "1 at 2.25, 1 at 2.54, 2 at 2.63"}}], "the parts' distances from each other, from an antisite's lattice site": [2.0], "other atoms far off any site, with that distance": [["Ti", 0.75]]}}, {"form": 10, "energy, eV": {"r²SCAN": 2.05, "PBEsol": 1.95, "RPBE": 2.05}, "in r²SCAN": {"parts": [{"part": "Ti interstitial", "neighbours": {"Si": "2 at 2.29, 2 at 2.61", "Ti": "4 at 2.60"}}], "dumbbell": "Ti and Si share Si's site, 2.29 Å apart along about ⟨01-2⟩.", "other atoms far off any site, with that distance": [["Si", 1.32], ["Si", 1.31]]}}], "hops, with energies likewise": [{"hop": 1, "from form": 2, "to form": 5, "moves": ["Si goes 1.48 Å, from Si's site to off the sites"], "saddle, eV": {"r²SCAN": 0.83, "PBEsol": 0.83, "RPBE": 0.8}}, {"hop": 2, "from form": 4, "to form": 5, "moves": ["Ti goes 1.13 Å, from Si's site to off the sites"], "saddle, eV": {"r²SCAN": 0.95, "PBEsol": 0.91, "RPBE": 0.98}}, {"hop": 3, "from form": 2, "to form": 6, "moves": ["Si goes 1.52 Å, from Si's site to off the sites"], "saddle, eV": {"r²SCAN": 0.99, "PBEsol": 0.98, "RPBE": 0.95}}, {"hop": 4, "from form": 3, "to form": 6, "moves": ["Ti goes 1.15 Å, from Si's site to off the sites"], "saddle, eV": {"r²SCAN": 1.09, "PBEsol": 1.04, "RPBE": 1.11}}, {"hop": 5, "from form": 3, "to form": 2, "moves": ["Si goes 1.97 Å, from off the sites to Si's site", "Ti goes 1.81 Å, from Si's site to off the sites"], "saddle, eV": {"r²SCAN": 1.35, "PBEsol": 1.24, "RPBE": 1.28}, "r²SCAN Vineyard prefactor from form 1, THz": 19.0, "note": "To within 0.15 Å, its saddle is also that of hop 6, and they share its rate in the diffusion."}, {"hop": 6, "from form": 2, "to form": 2, "moves": ["Ti goes 2.94 Å", "Si swings aside and back"], "saddle, eV": {"r²SCAN": 1.35, "PBEsol": 1.24, "RPBE": 1.28}, "r²SCAN Vineyard prefactor from form 1, THz": 19.0, "note": "To within 0.15 Å, its saddle is also that of hop 5, and they share its rate in the diffusion."}, {"hop": 7, "from form": 7, "to form": 2, "moves": ["Si goes 1.5 Å along about ⟨100⟩, from off the sites to Si's site"], "saddle, eV": {"r²SCAN": 1.32, "PBEsol": 1.17, "RPBE": 1.2}}, {"hop": 8, "from form": 2, "to form": 4, "moves": ["Si goes 1.92 Å, from Si's site to off the sites", "Ti goes 1.83 Å, from off the sites to Si's site"], "saddle, eV": {"r²SCAN": 1.42, "PBEsol": 1.3, "RPBE": 1.35}, "r²SCAN Vineyard prefactor from form 1, THz": 18.0}, {"hop": 9, "from form": 3, "to form": 5, "moves": ["Si goes 1.91 Å, from Si's site to off the sites", "Si goes 1.91 Å, from off the sites to Si's site"], "saddle, eV": {"r²SCAN": 1.42, "PBEsol": 1.41, "RPBE": 1.44}, "r²SCAN Vineyard prefactor from form 1, THz": 20.0}, {"hop": 10, "from form": 8, "to form": 8, "moves": ["Ti goes 3.57 Å along about ⟨-211⟩", "Si goes 0.67 Å along about ⟨-212⟩"], "saddle, eV": {"r²SCAN": 2.45, "PBEsol": 2.17, "RPBE": 2.37}, "note": "To within 0.15 Å, its saddle is also that of hop 11, and they share its rate in the diffusion."}, {"hop": 11, "from form": 8, "to form": 2, "moves": ["Ti goes 2.45 Å along about ⟨1-11⟩", "Si swings aside and back"], "saddle, eV": {"r²SCAN": 2.45, "PBEsol": 2.17, "RPBE": 2.37}, "note": "To within 0.15 Å, its saddle is also that of hop 10, and they share its rate in the diffusion."}, {"hop": 12, "from form": 8, "to form": 2, "moves": ["Ti goes 1.81 Å"], "saddle, eV": {"r²SCAN": 2.47, "PBEsol": 2.17, "RPBE": 2.35}}, {"hop": 13, "from form": 2, "to form": 8, "moves": ["Ti goes 2.43 Å"], "saddle, eV": {"r²SCAN": 2.5, "PBEsol": 2.16, "RPBE": 2.44}, "note": "To within 0.15 Å, its saddle is also that of this hop in another orientation, and they share its rate in the diffusion."}, {"hop": 14, "from form": 8, "to form": 10, "moves": ["Ti goes 1.63 Å", "Si goes 1.6 Å along about ⟨221⟩, from Si's site to off the sites", "Si goes 1.16 Å along about ⟨1-20⟩, from Si's site to off the sites"], "saddle, eV": {"r²SCAN": 2.64, "PBEsol": 2.41, "RPBE": 2.53}, "r²SCAN Vineyard prefactor from form 1, THz": 29.0}, {"hop": 15, "from form": 2, "to form": 8, "moves": ["Ti goes 3.03 Å"], "saddle, eV": {"r²SCAN": 2.57, "PBEsol": 2.29, "RPBE": 2.56}, "note": "To within 0.15 Å, its saddle is also that of this hop in another orientation, and they share its rate in the diffusion."}, {"hop": 16, "from form": 10, "to form": 9, "moves": ["Ti goes 1.4 Å, from off the sites to Si's site", "Si goes 1.39 Å along about ⟨010⟩, from off the sites to Si's site"], "saddle, eV": {"r²SCAN": 2.62, "PBEsol": 2.46, "RPBE": 2.52}, "r²SCAN Vineyard prefactor from form 1, THz": 23.0, "note": "To within 0.15 Å, its saddle is also that of hop 17, and they share its rate in the diffusion."}, {"hop": 17, "from form": 8, "to form": 9, "moves": ["Ti goes 1.91 Å along about ⟨11-1⟩, from off the sites to Si's site", "Si goes 1.81 Å along about ⟨120⟩, from Si's site to off the sites"], "saddle, eV": {"r²SCAN": 2.62, "PBEsol": 2.46, "RPBE": 2.52}, "r²SCAN Vineyard prefactor from form 1, THz": 23.0, "note": "To within 0.15 Å, its saddle is also that of hop 16, and they share its rate in the diffusion."}, {"hop": 18, "from form": 8, "to form": 8, "moves": ["Ti goes 1.98 Å along about ⟨011⟩"], "saddle, eV": {"r²SCAN": 2.76, "PBEsol": 2.38, "RPBE": 2.63}, "r²SCAN Vineyard prefactor from form 1, THz": 36.0, "note": "To within 0.15 Å, its saddle is also that of hop 19, and they share its rate in the diffusion."}, {"hop": 19, "from form": 8, "to form": 4, "moves": ["Ti goes 2.53 Å, from off the sites to Ti's site", "Ti goes 2.26 Å, from Ti's site to Si's site", "Si goes 1.98 Å, from Si's site to off the sites"], "saddle, eV": {"r²SCAN": 2.77, "PBEsol": 2.38, "RPBE": 2.63}, "r²SCAN Vineyard prefactor from form 1, THz": 36.0, "note": "To within 0.15 Å, its saddle is also that of hop 18, and they share its rate in the diffusion."}], "directions": {"along a": {"the hops in one period of r²SCAN's route, each in some orientation and sense": [6, 6], "limiting hop": {"r²SCAN": 6, "PBEsol": 6, "RPBE": 5}, "migration barrier, eV": {"r²SCAN": 1.35, "PBEsol": 1.24, "RPBE": 1.28, "spread": "0.12 eV, or 9% of their mean size"}, "form 1 isn't on this route, whose barrier from its own lowest form is, in eV": {"r²SCAN": 1.3, "PBEsol": 1.24, "RPBE": 1.28}, "activation energy, with its formation, eV": {"r²SCAN": 7.21, "PBEsol": 7.03, "RPBE": 6.58, "spread": "0.63 eV, or 9% of their mean size"}, "r²SCAN migration volume": 3.7, "rates": {"r²SCAN unstable mode, i THz": 4.4, "r²SCAN Vineyard prefactor from form 1, in the fixed cell, THz": 19.0, "prefactor with thermal expansion, as used, THz": 66.0, "prefactor in a method with another limiting hop or lowest form, from r²SCAN's vibrations of those, with thermal expansion, as used, THz": {"PBEsol": 9.3, "RPBE": 9.3}, "log10 of the passages over one such saddle each way, per second, over the number of defects in the lowest form": {"100 °C": {"r²SCAN": -4.5, "PBEsol": -3.7, "RPBE": -4.3, "spread": 0.8}, "300 °C": {"r²SCAN": 1.9, "PBEsol": 2.1, "RPBE": 1.7, "spread": 0.4}, "400 °C": {"r²SCAN": 3.7, "PBEsol": 3.7, "RPBE": 3.4, "spread": 0.3}}}, "log10 of the defect's own diffusion coefficient at 300 °C, in cm²/s": {"r²SCAN": -13.5, "PBEsol": -12.7, "RPBE": -13.1}, "limiting saddle, in r²SCAN": {"moving atoms": [{"element": "Ti", "off the straight line": 0.41, "neighbours": {"Si": "2 at 2.27, 1 at 2.30, 1 at 2.38, 1 at 2.53", "Ti": "1 at 2.58, 1 at 2.63"}}, {"element": "Si", "off the straight line": 1.13, "neighbours": {"Si": "1 at 2.21, 1 at 2.32, 1 at 2.39, 1 at 2.68", "Ti": "1 at 2.27, 1 at 2.43, 1 at 2.58, 1 at 2.77"}}], "structure": {"elements, in order": "Si72Ti37", "positions": [[1.7554, -12.7234, 0.8797], [1.7553, -10.1482, 2.6446], [1.732, -3.3705, 0.8369], [1.7628, -0.5124, 6.2526], [1.7571, -12.6335, 4.3875], [1.7561, -10.1347, 6.2257], [1.6164, -2.6992, 5.5058], [1.7336, -0.7579, 9.7713], [1.7551, -12.595, 8.0628], [1.7571, -10.1397, 9.7938], [1.7519, -3.3592, 8.0994], [3.5316, -7.7085, 2.5781], [3.566, -6.0295, 0.8404], [3.601, -3.1972, 2.3842], [3.5277, -10.1589, 0.8656], [3.5259, -7.7031, 6.2841], [3.5605, -6.347, 4.4268], [3.6974, -3.3603, 6.4675], [3.5312, -10.1678, 4.4322], [3.5344, -7.6036, 9.7812], [3.5479, -6.0245, 8.0123], [3.5454, -3.3827, 9.7873], [3.5264, -10.151, 8.0155], [5.2837, -0.791, 2.6366], [5.3063, -12.717, 0.8712], [5.2991, -10.155, 2.6475], [5.3412, -3.3725, 0.8277], [5.2932, -0.786, 6.2375], [5.285, -12.7366, 4.4366], [5.2977, -10.1468, 6.2258], [5.3589, -3.3583, 4.4213], [5.3118, -0.7708, 9.7784], [5.2983, -12.7082, 8.0063], [5.3009, -10.1444, 9.7868], [5.3834, -3.3896, 8.0907], [7.0573, -7.5501, 2.6519], [7.0586, -5.9677, 0.8863], [7.0563, -3.3772, 2.6409], [7.06, -10.1521, 0.8721], [7.0496, -7.5507, 6.2205], [7.0454, -5.9793, 4.4284], [7.0402, -3.3749, 6.218], [7.0576, -10.1547, 4.4373], [7.0709, -7.5434, 9.7884], [7.0496, -5.9785, 8.0032], [7.1029, -3.3784, 9.8563], [7.0591, -10.1461, 8.0056], [8.797, -0.7824, 2.6503], [8.8091, -12.7232, 0.8743], [8.8116, -10.1373, 2.6569], [8.8858, -3.384, 0.9503], [8.7777, -0.7562, 6.239], [8.8038, -12.7123, 4.4427], [8.8134, -10.13, 6.22], [8.8099, -3.3734, 4.3953], [8.8205, -0.7854, 9.7929], [8.8087, -12.7095, 8.0157], [8.8141, -10.129, 9.7876], [8.7503, -3.3809, 8.0871], [-0.0056, -7.5174, 2.6833], [-0.021, -6.0024, 0.8472], [0.16, -3.3942, 2.7773], [-0.0135, -10.1458, 0.8778], [0.0011, -7.505, 6.1879], [0.1062, -5.8495, 4.4236], [-0.2971, -3.4297, 6.334], [-0.0097, -10.1463, 4.435], [-0.0211, -7.5786, 9.7847], [-0.0246, -5.9979, 8.0237], [-0.028, -3.3682, 9.805], [-0.0113, -10.1377, 8.0033], [1.7656, -0.801, 2.6619], [1.7775, -5.4791, 2.4902], [1.7458, -8.1824, 0.8491], [1.7491, -5.3408, 6.3454], [1.7498, -8.215, 4.4365], [1.7613, -5.3734, 9.7837], [1.7466, -8.1766, 8.0229], [3.5368, -12.1155, 2.6372], [3.5326, -1.3345, 0.7915], [3.5333, -12.1018, 6.2312], [3.5376, -1.3302, 4.457], [3.5366, -12.1185, 9.798], [3.5262, -1.3633, 8.0326], [5.2691, -5.3573, 2.6525], [5.3147, -8.1807, 0.8561], [5.284, -5.3827, 6.219], [5.3129, -8.2075, 4.4312], [5.3136, -5.3755, 9.7881], [5.3087, -8.1765, 8.0188], [7.0531, -12.1285, 2.6583], [7.0688, -1.3879, 0.8687], [7.0487, -12.1197, 6.2217], [7.0424, -1.3882, 4.4352], [7.0596, -12.12, 9.7869], [7.0564, -1.3929, 8.0232], [8.836, -5.3691, 2.6668], [8.8102, -8.1594, 0.8815], [8.8011, -5.3918, 6.2118], [8.8142, -8.1649, 4.4375], [8.8082, -5.3676, 9.7966], [8.8132, -8.1558, 7.9933], [-0.0156, -12.1184, 2.6467], [-0.0006, -1.3842, 0.8858], [-0.0149, -12.1047, 6.2292], [-0.0821, -1.3097, 4.4632], [-0.0193, -12.1124, 9.8021], [-0.0257, -1.3769, 8.013], [2.9471, -4.1288, 4.348]]}}}, "along b": {"the hops in one period of r²SCAN's route, each in some orientation and sense": [16, 17, 10, 17, 16], "limiting hop": {"r²SCAN": 16, "PBEsol": 19, "RPBE": 16}, "migration barrier, eV": {"r²SCAN": 2.62, "PBEsol": 2.38, "RPBE": 2.52, "spread": "0.24 eV, or 10% of their mean size"}, "form 1 isn't on this route, whose barrier from its own lowest form is, in eV": {"r²SCAN": 0.67, "PBEsol": 0.8, "RPBE": 0.67}, "each method's limiting saddle over the plain Ti interstitial, eV": {"r²SCAN": 2.57, "PBEsol": 2.38, "RPBE": 2.52}, "activation energy, with its formation, eV": {"r²SCAN": 8.48, "PBEsol": 8.17, "RPBE": 7.82, "spread": "0.66 eV, or 8% of their mean size"}, "r²SCAN migration volume": 3.9, "rates": {"r²SCAN unstable mode, i THz": 2.4, "r²SCAN Vineyard prefactor from form 1, in the fixed cell, THz": 23.0, "prefactor with thermal expansion, as used, THz": 86.0, "prefactor in a method with another limiting hop or lowest form, from r²SCAN's vibrations of those, with thermal expansion, as used, THz": {"PBEsol": 11.0, "RPBE": 12.0}, "log10 of the passages over one such saddle each way, per second, over the number of defects in the lowest form": {"100 °C": {"r²SCAN": -21.5, "PBEsol": -19.1, "RPBE": -20.9, "spread": 2.4}, "300 °C": {"r²SCAN": -9.1, "PBEsol": -7.9, "RPBE": -9.0, "spread": 1.2}, "400 °C": {"r²SCAN": -5.7, "PBEsol": -4.8, "RPBE": -5.8, "spread": 1.0}}}, "log10 of the defect's own diffusion coefficient at 300 °C, in cm²/s": {"r²SCAN": -24.2, "PBEsol": -21.9, "RPBE": -23.4}, "limiting saddle, in r²SCAN": {"moving atoms": [{"element": "Ti", "off the straight line": 0.37, "neighbours": {"Si": "1 at 2.27, 1 at 2.32, 1 at 2.43, 1 at 2.71", "Ti": "1 at 2.32, 1 at 2.45, 1 at 2.66"}, "Bader charge": 0.71, "Bader volume": 10.6, "moment": 0.38}, {"element": "Si", "off the straight line": 0.19, "neighbours": {"Ti": "1 at 2.32, 1 at 2.44, 1 at 2.53, 1 at 2.55, 1 at 2.92", "Si": "1 at 2.44, 1 at 2.80, 1 at 2.85"}, "Bader charge": -0.88, "Bader volume": 17.4}], "structure": {"elements, in order": "Si72Ti37", "positions": [[1.6946, -2.3685, 2.6535], [1.6141, -12.3804, 0.7911], [1.7642, -10.0208, 2.6894], [1.7732, -3.5486, 0.6364], [1.7481, -0.7657, 6.2656], [1.7591, -12.7642, 4.4617], [1.757, -10.1008, 6.251], [1.7802, -3.4863, 4.6776], [1.7536, -0.6897, 9.8719], [1.7578, -12.7247, 8.0253], [1.7557, -10.0861, 9.7996], [1.7452, -3.3968, 8.0213], [3.5195, -7.5406, 2.6745], [3.5268, -5.9661, 0.879], [3.7314, -3.4989, 2.6372], [3.5296, -10.0474, 0.895], [3.5304, -7.5575, 6.2447], [3.5244, -5.9707, 4.4644], [3.5625, -3.4079, 6.2933], [3.5225, -10.0206, 4.5219], [3.5293, -7.5557, 9.7973], [3.5419, -5.9794, 8.0124], [3.5684, -3.4927, 9.7102], [3.5278, -10.1116, 8.0297], [5.1844, -0.7532, 2.6735], [5.2238, -12.7103, 0.9145], [5.3377, -10.0097, 2.6928], [5.3417, -3.4757, 0.8326], [5.295, -0.7672, 6.2661], [5.306, -12.6973, 4.5008], [5.3022, -10.103, 6.2518], [5.3053, -3.4085, 4.4829], [5.305, -0.7611, 9.7888], [5.2853, -12.695, 8.0319], [5.2901, -10.1063, 9.8117], [5.3217, -3.3929, 8.0103], [7.0599, -7.5533, 2.6768], [7.0564, -5.9872, 0.8775], [7.0374, -3.3909, 2.6672], [7.0535, -10.1174, 0.8937], [7.0624, -7.5553, 6.2434], [7.058, -5.9762, 4.4685], [7.0509, -3.3746, 6.2457], [7.0609, -10.117, 4.4708], [7.0599, -7.56, 9.7938], [7.0628, -5.975, 8.0119], [7.055, -3.3864, 9.7708], [7.0524, -10.1291, 8.0266], [8.8141, -0.7533, 2.6684], [8.8019, -12.712, 0.8836], [8.8185, -10.115, 2.6767], [8.7761, -3.3904, 0.8371], [8.8263, -0.798, 6.2177], [8.8143, -12.709, 4.4615], [8.8173, -10.1178, 6.2401], [8.7806, -3.3796, 4.4885], [8.8109, -0.7884, 9.812], [8.7933, -12.742, 8.008], [8.8033, -10.109, 9.8033], [8.8013, -3.3882, 8.01], [-0.0053, -7.5388, 2.6723], [-0.0181, -5.9731, 0.8821], [-0.2553, -3.4923, 2.6554], [-0.0054, -10.1005, 0.8902], [-0.0177, -7.5545, 6.2398], [-0.0146, -5.9676, 4.4595], [-0.0398, -3.3734, 6.2548], [0.006, -10.1139, 4.4621], [-0.0225, -7.5578, 9.7943], [-0.0345, -5.9784, 8.0117], [-0.0435, -3.3923, 9.7698], [-0.01, -10.1128, 8.0131], [1.7533, -5.3173, 2.675], [1.7476, -8.1016, 0.8792], [1.7494, -5.4051, 6.2655], [1.7474, -8.088, 4.4739], [1.7395, -5.452, 9.7513], [1.7533, -8.1276, 8.0187], [3.66, -11.7992, 2.7891], [3.5659, -1.69, 0.6867], [3.5295, -12.0775, 6.2586], [3.5249, -1.4561, 4.5614], [3.5212, -12.079, 9.8193], [3.5082, -1.4063, 8.0455], [5.3184, -5.4315, 2.6827], [5.2997, -8.1052, 0.8798], [5.3023, -5.3757, 6.2411], [5.3051, -8.1004, 4.4804], [5.3161, -5.4158, 9.773], [5.298, -8.1421, 8.0239], [7.0294, -12.0887, 2.6779], [7.0174, -1.413, 0.8888], [7.0592, -12.1055, 6.2515], [7.0253, -1.3995, 4.4454], [7.0404, -12.1067, 9.8142], [7.0633, -1.3934, 8.0143], [8.7814, -5.406, 2.6728], [8.8137, -8.1333, 0.8872], [8.8076, -5.3621, 6.2344], [8.8187, -8.1362, 4.4604], [8.8044, -5.3762, 9.7892], [8.8104, -8.1426, 8.0169], [-0.0266, -12.063, 2.6878], [0.0053, -1.4367, 0.8864], [0.0019, -12.1034, 6.2414], [0.041, -1.4145, 4.4146], [-0.0539, -12.0739, 9.7387], [-0.0053, -1.3943, 8.0259], [2.5311, -0.2728, 2.3928]]}}}, "along c": {"the hops in one period of r²SCAN's route, each in some orientation and sense": [6, 6], "limiting hop": {"r²SCAN": 6, "PBEsol": 6, "RPBE": 5}, "energies and rates": "the same as along a", "log10 of the defect's own diffusion coefficient at 300 °C, in cm²/s": {"r²SCAN": -13.5, "PBEsol": -12.7, "RPBE": -13.1}}}, "for reference, copper's vacancy, calculated alike": {"migration barrier, eV": {"r²SCAN": 0.81, "PBEsol": 0.82, "RPBE": 0.69}, "activation energy, with its formation, eV": {"r²SCAN": 1.96, "PBEsol": 2.07, "RPBE": 1.68}}, "doubts": ["Some of these results are doubtful; see the notes after them."], "notes_on_the_results": {"doubts": ["The potential's search left paths untried or unsettled that might be lower.", "The search found other magnetic states, lower by up to 0.03 eV in r²SCAN. Their energies are used, but their structures weren't relaxed again. r²SCAN tends to overstate metals' magnetism."]}, "run_times": ["r²SCAN relaxation of the crystal, and its stresses in each functional, in our DFT code (6 atoms): 96 s on 16 vCPUs (AMD EPYC).", "r²SCAN relaxation in our DFT code (108 atoms): 10 s on 16 vCPUs (AMD EPYC).", "r²SCAN single point, with a search for lower electronic states, in our DFT code, 28 runs (108 to 109 atoms): 15 to 38 s each on one H200.", "PBEsol single point, with a search for lower electronic states, in our DFT code, 28 runs (108 to 109 atoms): 11 to 32 s each on one H200.", "RPBE single point, with a search for lower electronic states, in our DFT code, 28 runs (108 to 109 atoms): 11 to 26 s each on one H200.", "r²SCAN vibrations in our DFT code, 7 runs (108 to 109 atoms): 15 to 422 s each on one H200.", "search for forms and paths on a learned potential (109 atoms): 16,509 s on 16 vCPUs (AMD EPYC).", "r²SCAN single points on proposed structures in our DFT code, 7 runs (109 atoms): 7 to 14 s each on one H200.", "r²SCAN relaxation in our DFT code, 19 runs (109 atoms): 7 to 15 s each on one H200.", "r²SCAN climbing-image elastic band in our DFT code, 26 runs (109 atoms): 16 to 51 s each on one H200.", "r²SCAN relaxation in our DFT code, 4 runs (109 atoms): 8 to 14 s each on one H100.", "search for forms and paths on a learned potential (109 atoms): 8,488 s on 32 vCPUs (Intel Xeon).", "r²SCAN single points on proposed structures in our DFT code (109 atoms): 15 s on one H100.", "r²SCAN climbing-image elastic band in our DFT code, 5 runs (109 atoms): 33 to 56 s each on one H100.", "r²SCAN single point, with a search for lower electronic states, in our DFT code, 2 runs (109 atoms): 23 to 24 s each on one H100.", "PBEsol single point, with a search for lower electronic states, in our DFT code, 2 runs (109 atoms): 15 to 21 s each on one H100.", "RPBE single point, with a search for lower electronic states, in our DFT code, 2 runs (109 atoms): 19 s each on one H100.", "r²SCAN vibrations, for some of the atoms, in our DFT code, 7 runs (109 atoms): 74 to 87 s each on one H100."]}